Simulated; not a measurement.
{"material": "Aea2 Si₂CN₄(100) on P6₃mc CdSe(11-20)", "family": "junctions of semiconductors and insulators", "design": {"substrate": "CdSe", "film": "Si2CN4", "fit": 1}, "method": "One abrupt interface between two stoichiometric slabs in vacuum, at 0 K, with the film strained to the substrate. Indices are on the axes of each space group's standard setting. Each crystal was relaxed beforehand in r²SCAN+rVV10 in VASP. The learned potential PET-MAD ranked its faces and endings, and with D3 chose the arrangement, and but for magnetic metals and some other magnets set the film's thinning and inner displacements and each slab's far face, which DFT holds as they are. r²SCAN+rVV10 in our DFT code (PAW, 480 eV, dipole correction) relaxed up to 6 Å on each side of the interface, and the same atoms of each slab alone, for up to three pairs of endings. The values are those of the pair with the highest work of separation less the cost of its two cuts, which is the potential's less what the bare slabs gain in DFT. Band edges are those of the unstrained bulk crystals in HSE06, plus any spin–orbit shift from r²SCAN in VASP, lined up by the atoms' potentials in each slab's middle, and followed to the interface along any field there.", "check_against_measurements": {"summary": "The valence offsets were compared with published measurements on 103 pairs, whatever face was measured, and the conduction offsets on 40, many of them derived from measured gaps. They were 0.91 and 0.93 eV off (root mean square). Half of the valence offsets were within 0.38 eV, but 19 missed by over 1 eV, and the worst by 3.9 eV. Sorted afterwards, those with a face that is said to be made neutral by a partly filled plane, or with a warning of a field, did no better than predicting no change, and those with a gap of over 6 eV were about 1.2 eV off. The work and the dipole are unchecked. About a fifth of the library was added after this comparison: most of its magnets, ordered alloys and semimetals, every crystal of over 24 atoms, and those with Pr, Nd or a noble gas.", "properties": {"valence offset": {"bar": "missed, with a mean error in a change of 0.92 eV, against a bar of 0.35 and 1.76 for predicting no change", "least_change_taken_as_resolved": "0.95 eV"}, "conduction offset": {"bar": "missed, with a mean error in a change of 0.70 eV, against a bar of 0.35 and 1.42 for predicting no change", "least_change_taken_as_resolved": "0.95 eV"}}}, "known_limit": "Our DFT code often warns that a k-mesh, which is shifted off Γ, lacks the crystal's symmetry. For 107 bulk crystals with that warning, the HSE06 gaps were within 0.1 eV of VASP's. Its effect on the slabs is untested.", "warnings": ["Nothing tests how far the two crystals would react in time, or whether this interface could be grown. Other faces, endings or oxygen contents can give very different values."], "substrate": {"formula": "CdSe", "space_group": "P6_3mc", "lattice_lengths_A": [4.328, 4.328, 7.049], "face": "(11-20)", "cells_in_the_ending": 1, "outer_planes_before_relaxing": "Cd₂Se₂, Cd₂Se₂ at 2.2 Å", "on_the_relaxed_bare_face": "each element's outermost atom lies at a depth of 0.0 Å for Se and 0.7 Å for Cd", "hse06_gap_eV": 1.46, "r2scan_rvv10_gap_without_spin_orbit_coupling_eV": 1.08, "spin_orbit_coupling_included": true, "bare_ionisation_energy_eV": 6.15, "bare_electron_affinity_eV": 4.69}, "film": {"formula": "Si2CN4", "space_group": "Aea2", "lattice_lengths_A": [5.447, 13.937, 4.835], "face": "(100)", "cells_in_the_ending": 1, "outer_planes_before_relaxing": "SiN, CN₂ at 0.7 Å, SiN at 1.3 Å, SiN at 2.8 Å", "on_the_relaxed_bare_face": "each element's outermost atom lies at a depth of 0.0 Å for N, 0.5 Å for Si and 0.5 Å for C", "note": "The lattice lengths are the unstrained crystal's, and the bare levels the strained film's.", "hse06_gap_eV": 5.77, "r2scan_rvv10_gap_without_spin_orbit_coupling_eV": 4.9, "spin_orbit_coupling_included": false, "bare_ionisation_energy_eV": 7.79, "bare_electron_affinity_eV": 2.02}, "fit": "3 cells of Si₂CN₄(100) on 2 of CdSe(11-20), with [01-3] along [1-101], in 105.7 Å² and 235 atoms; the film is strained by +3.4% and +1.1% in the plane and −1.4% along its normal", "values": {"valence_offset_eV": -1.34, "conduction_offset_eV": 2.97, "work_of_separation_J_per_m2": 0.57, "shortest_distance_across_A": 2.23, "interface_dipole_eV": 0.3, "alignment": "straddling (type I), with the lower conduction edge in CdSe and the higher valence edge in CdSe"}, "standard_errors": {}, "definitions": {"valence_offset_eV": "The film's valence edge less the substrate's.", "conduction_offset_eV": "The film's conduction edge less the substrate's.", "work_of_separation_J_per_m2": "The energy to part the interface into two relaxed slabs, with the film still strained.", "shortest_distance_across_A": "The shortest distance between an atom of the substrate and one of the film.", "interface_dipole_eV": "How far joining raises the film's levels against the substrate's, from where a common vacuum level puts them."}, "search": ["the learned potential PET-MAD, with D3's dispersion, relaxed 32 placings, and has a work of separation of 0.59 J/m² for this one", "CdSe ends, before relaxing and in one cell of its face, in Cd₂Se₂, Cd₂Se₂ at 2.2 Å", "Si₂CN₄ ends, before relaxing and in one cell of its face, in SiN, CN₂ at 0.7 Å, SiN at 1.3 Å, SiN at 2.8 Å"], "other_endings": [], "bonding": "shortest distance across 2.23 Å (N–Cd, the film's atom first); contacts within 1.17 times their covalent radii and 0.7 Å of both atoms' shortest: N–Cd 2.8 per nm² at 2.23–2.28 Å, Si–Se 1.9 per nm² at 2.31–2.34 Å", "structure": {"cell_A": [[7.049, 7.497, 0.0], [-7.049, 7.497, 0.0], [0.0, 0.0, 56.0]], "symbols": "Cd Cd Se Se Cd Cd Se Se Cd Cd Se Se Cd Cd Se Se Cd Cd Se Se Cd Cd Se Se Cd Cd Se Se Cd Cd Se Se Cd Cd Se Se Cd Cd Se Se Cd Cd Se Se Cd Cd Se Se Cd Cd Se Se Cd Cd Se Se Cd Cd Se Se Cd Cd Se Se Cd Cd Se Se Cd Cd Se Se Cd Cd Se Se Cd Cd Se Se Cd Cd Se Se Cd Cd Se Se N Si N C N Si N N Si N C N Si N N Si N C N Si N N Si N C N Si N N Si N C N Si N N Si N C N Si N N Si N C N Si N N Si N C N Si N N Si N C N Si N N Si N C N Si N N Si N C N Si N N Si N C N Si N N Si N C N Si N N Si N C N Si N N Si N C N Si N N Si N C N Si N N Si N C N Si N N Si N C N Si N N Si N C N Si N N Si N C N Si N N Si N C N Si N", "substrate_atoms": 88, "positions_from_the_learned_potential_A": [[-0.38, 12.06, 8.28], [-3.91, 10.42, 8.28], [4.26, 5.13, 7.58], [0.74, 2.36, 7.58], [-0.02, 8.74, 9.82], [3.5, 6.25, 9.82], [-2.7, 8.77, 9.92], [0.82, 6.22, 9.92], [-0.03, 12.48, 12.1], [-3.56, 10.01, 12.1], [4.36, 5.01, 12.03], [0.84, 2.48, 12.03], [-0.0, 8.75, 14.22], [3.52, 6.25, 14.22], [-2.65, 8.75, 14.22], [0.87, 6.25, 14.22], [-0.0, 12.5, 16.38], [-3.53, 10.0, 16.38], [4.39, 5.0, 16.38], [0.87, 2.5, 16.38], [-0.0, 8.75, 18.55], [3.52, 6.25, 18.55], [-2.65, 8.75, 18.55], [0.87, 6.25, 18.55], [-0.0, 12.5, 20.71], [-3.53, 10.0, 20.71], [4.39, 5.0, 20.71], [0.87, 2.5, 20.71], [-0.0, 8.75, 22.88], [3.52, 6.25, 22.88], [-2.65, 8.75, 22.88], [0.87, 6.25, 22.88], [-0.01, 12.65, 25.12], [-3.49, 10.08, 25.01], [4.4, 5.07, 25.04], [0.9, 2.44, 25.06], [-0.17, 8.74, 26.92], [3.55, 6.07, 27.39], [-2.78, 8.75, 27.18], [0.95, 6.39, 26.93], [0.02, 11.64, 29.12], [-3.95, 9.85, 29.31], [-2.52, 12.04, 29.24], [0.57, 3.4, 28.92], [-0.38, 4.56, 8.28], [3.14, 10.42, 8.28], [-2.79, 5.13, 7.58], [0.74, 9.86, 7.58], [-0.02, 1.24, 9.82], [-3.55, 6.25, 9.82], [4.35, 8.77, 9.92], [0.82, 13.71, 9.92], [-0.03, 4.98, 12.1], [3.49, 10.01, 12.1], [-2.69, 5.01, 12.03], [0.84, 9.98, 12.03], [-0.0, 1.25, 14.22], [-3.53, 6.25, 14.22], [4.39, 8.75, 14.22], [0.87, 13.74, 14.22], [-0.0, 5.0, 16.38], [3.52, 10.0, 16.38], [-2.65, 5.0, 16.38], [0.87, 10.0, 16.38], [-0.0, 1.25, 18.55], [-3.53, 6.25, 18.55], [4.39, 8.75, 18.55], [0.87, 13.74, 18.55], [-0.0, 5.0, 20.71], [3.52, 10.0, 20.71], [-2.65, 5.0, 20.71], [0.87, 10.0, 20.71], [-0.0, 1.25, 22.88], [-3.53, 6.25, 22.88], [4.39, 8.75, 22.88], [0.87, 13.74, 22.88], [-0.01, 4.91, 25.01], [3.52, 9.88, 25.08], [-2.66, 4.91, 24.99], [0.88, 10.13, 24.97], [0.08, 1.2, 27.26], [-3.54, 6.24, 27.08], [4.5, 8.66, 27.23], [0.85, 13.65, 27.41], [-0.17, 5.92, 29.3], [3.94, 10.63, 28.82], [-2.75, 5.55, 29.47], [1.4, 9.39, 29.04], [2.05, 4.19, 48.42], [2.44, 5.68, 47.92], [3.98, 6.31, 47.95], [5.19, 6.11, 47.89], [-0.68, 3.51, 47.82], [1.0, 3.42, 47.38], [1.31, 6.7, 47.14], [1.13, 4.19, 45.79], [0.75, 5.89, 45.66], [-0.92, 6.1, 45.43], [-2.1, 11.08, 45.18], [-3.29, 11.11, 44.95], [2.1, 3.39, 44.59], [1.69, 6.7, 44.43], [1.71, 4.19, 43.1], [2.11, 5.89, 42.94], [3.75, 6.27, 42.6], [4.93, 6.08, 42.44], [-0.93, 3.43, 42.27], [0.74, 3.36, 41.91], [1.11, 6.67, 41.74], [1.11, 4.17, 40.42], [0.74, 5.86, 40.25], [-0.94, 5.93, 39.91], [-2.12, 11.08, 39.73], [-3.3, 11.27, 39.56], [2.1, 3.4, 39.23], [1.71, 6.69, 39.07], [1.71, 4.19, 37.73], [2.11, 5.89, 37.57], [3.75, 6.27, 37.23], [4.93, 6.08, 37.07], [-0.93, 3.43, 36.9], [0.74, 3.36, 36.54], [1.11, 6.67, 36.37], [1.13, 4.17, 35.03], [0.77, 5.87, 34.88], [-0.88, 6.05, 34.5], [-2.12, 11.06, 34.29], [-3.31, 11.1, 34.09], [2.06, 3.39, 33.79], [1.68, 6.67, 33.65], [1.62, 4.16, 32.25], [1.99, 5.88, 32.11], [3.74, 6.09, 31.99], [4.92, 6.15, 31.9], [-0.87, 2.92, 31.74], [0.77, 3.0, 31.18], [1.15, 6.72, 30.91], [-5.0, 6.69, 48.42], [-4.61, 8.17, 47.92], [-3.07, 8.81, 47.95], [-1.86, 8.61, 47.89], [-0.68, 13.51, 47.82], [1.0, 13.41, 47.38], [1.31, 1.7, 47.14], [-5.92, 6.69, 45.79], [0.75, 0.9, 45.66], [-0.92, 1.1, 45.43], [-2.1, 6.08, 45.18], [-3.29, 6.12, 44.95], [-4.95, 5.89, 44.59], [-5.36, 9.2, 44.43], [-5.34, 6.69, 43.1], [-4.94, 8.39, 42.94], [-3.3, 8.77, 42.6], [-2.12, 8.58, 42.44], [-0.93, 13.42, 42.27], [0.74, 13.36, 41.91], [1.11, 1.67, 41.74], [-5.94, 6.67, 40.42], [0.74, 0.87, 40.25], [6.11, 8.43, 39.91], [-2.12, 6.08, 39.73], [-3.3, 6.27, 39.56], [-4.94, 5.89, 39.23], [-5.34, 9.19, 39.07], [-5.34, 6.69, 37.73], [-4.94, 8.39, 37.57], [-3.3, 8.77, 37.23], [-2.12, 8.58, 37.07], [-0.93, 13.42, 36.9], [0.74, 13.36, 36.54], [1.11, 1.67, 36.37], [-5.95, 6.67, 35.06], [0.72, 0.88, 34.89], [-0.94, 1.04, 34.55], [-2.08, 6.01, 34.5], [-3.29, 6.01, 34.52], [-4.87, 5.84, 34.0], [-5.33, 9.18, 33.71], [-5.19, 6.66, 32.49], [-4.72, 8.33, 32.31], [-2.99, 8.32, 32.31], [-1.93, 8.47, 31.76], [-0.9, 13.81, 31.85], [0.64, 13.22, 31.8], [-5.3, 9.12, 30.97], [2.05, 9.19, 48.42], [2.44, 10.67, 47.92], [-3.07, 3.82, 47.95], [-1.86, 3.62, 47.89], [-0.68, 8.51, 47.82], [1.0, 8.41, 47.38], [1.31, 11.7, 47.14], [1.13, 9.19, 45.79], [0.75, 10.89, 45.66], [-0.92, 11.1, 45.43], [4.94, 8.58, 45.18], [3.76, 8.62, 44.95], [2.1, 8.39, 44.59], [1.69, 11.69, 44.43], [1.71, 9.19, 43.1], [2.11, 10.89, 42.94], [-3.3, 3.77, 42.6], [-2.12, 3.58, 42.44], [-0.93, 8.42, 42.27], [0.74, 8.36, 41.91], [1.11, 11.67, 41.74], [1.11, 9.17, 40.42], [0.74, 10.86, 40.25], [-0.94, 10.93, 39.91], [4.93, 8.58, 39.73], [3.74, 8.77, 39.56], [2.1, 8.39, 39.23], [1.71, 11.69, 39.07], [1.71, 9.19, 37.73], [2.11, 10.89, 37.57], [-3.3, 3.77, 37.23], [-2.12, 3.58, 37.07], [-0.93, 8.42, 36.9], [0.74, 8.36, 36.54], [1.11, 11.67, 36.37], [1.1, 9.16, 35.03], [0.72, 10.86, 34.89], [-0.92, 11.08, 34.46], [4.92, 8.53, 34.37], [3.72, 8.57, 34.18], [2.07, 8.36, 33.81], [1.74, 11.67, 33.72], [1.69, 9.2, 32.32], [2.09, 10.89, 32.18], [3.81, 10.92, 31.9], [-2.05, 3.17, 31.83], [-0.87, 8.65, 31.2], [0.82, 8.36, 31.07], [1.09, 11.8, 31.12]], "relaxed_positions_A": [[-0.38, 12.06, 8.28], [-3.91, 10.42, 8.28], [4.26, 5.13, 7.58], [0.74, 2.36, 7.58], [-0.02, 8.74, 9.82], [3.5, 6.25, 9.82], [-2.7, 8.77, 9.92], [0.82, 6.22, 9.92], [-0.03, 12.48, 12.1], [-3.56, 10.01, 12.1], [4.36, 5.01, 12.03], [0.84, 2.48, 12.03], [-0.0, 8.75, 14.22], [3.52, 6.25, 14.22], [-2.65, 8.75, 14.22], [0.87, 6.25, 14.22], [-0.0, 12.5, 16.38], [-3.53, 10.0, 16.38], [4.39, 5.0, 16.38], [0.87, 2.5, 16.38], [-0.0, 8.75, 18.55], [3.52, 6.25, 18.55], [-2.65, 8.75, 18.55], [0.87, 6.25, 18.55], [-0.0, 12.5, 20.71], [-3.53, 10.0, 20.71], [4.39, 5.0, 20.71], [0.87, 2.5, 20.71], [-0.0, 8.75, 22.88], [3.52, 6.25, 22.88], [-2.65, 8.75, 22.88], [0.87, 6.25, 22.88], [0.0, 12.65, 25.11], [-3.5, 10.08, 25.0], [4.41, 5.07, 25.04], [0.9, 2.43, 25.06], [-0.18, 8.74, 26.91], [3.55, 6.07, 27.38], [-2.78, 8.74, 27.17], [0.96, 6.39, 26.9], [0.01, 11.62, 29.12], [-3.95, 9.84, 29.3], [-2.53, 12.04, 29.24], [0.55, 3.4, 28.91], [-0.38, 4.56, 8.28], [3.14, 10.42, 8.28], [-2.79, 5.13, 7.58], [0.74, 9.86, 7.58], [-0.02, 1.24, 9.82], [-3.55, 6.25, 9.82], [4.35, 8.77, 9.92], [0.82, 13.71, 9.92], [-0.03, 4.98, 12.1], [3.49, 10.01, 12.1], [-2.69, 5.01, 12.03], [0.84, 9.98, 12.03], [-0.0, 1.25, 14.22], [-3.53, 6.25, 14.22], [4.39, 8.75, 14.22], [0.87, 13.74, 14.22], [-0.0, 5.0, 16.38], [3.52, 10.0, 16.38], [-2.65, 5.0, 16.38], [0.87, 10.0, 16.38], [-0.0, 1.25, 18.55], [-3.53, 6.25, 18.55], [4.39, 8.75, 18.55], [0.87, 13.74, 18.55], [-0.0, 5.0, 20.71], [3.52, 10.0, 20.71], [-2.65, 5.0, 20.71], [0.87, 10.0, 20.71], [-0.0, 1.25, 22.88], [-3.53, 6.25, 22.88], [4.39, 8.75, 22.88], [0.87, 13.74, 22.88], [-0.02, 4.9, 24.99], [3.52, 9.88, 25.08], [-2.67, 4.9, 25.0], [0.88, 10.13, 24.97], [0.08, 1.18, 27.26], [-3.54, 6.23, 27.09], [4.5, 8.66, 27.25], [0.86, 13.64, 27.42], [-0.16, 5.94, 29.28], [3.96, 10.64, 28.84], [-2.75, 5.57, 29.5], [1.41, 9.37, 29.04], [2.06, 4.19, 48.42], [2.45, 5.68, 47.92], [3.99, 6.32, 47.96], [5.2, 6.12, 47.89], [-0.67, 3.51, 47.82], [1.01, 3.42, 47.38], [1.32, 6.7, 47.14], [1.14, 4.19, 45.79], [0.76, 5.9, 45.66], [-0.91, 6.1, 45.43], [-2.09, 11.08, 45.18], [-3.28, 11.12, 44.95], [2.11, 3.39, 44.6], [1.7, 6.7, 44.43], [1.72, 4.2, 43.1], [2.12, 5.9, 42.94], [3.76, 6.27, 42.6], [4.94, 6.08, 42.44], [-0.92, 3.43, 42.27], [0.75, 3.37, 41.91], [1.12, 6.67, 41.74], [1.12, 4.17, 40.42], [0.75, 5.87, 40.26], [-0.93, 5.93, 39.91], [-2.11, 11.08, 39.73], [-3.29, 11.27, 39.56], [2.12, 3.4, 39.23], [1.72, 6.69, 39.07], [1.72, 4.2, 37.73], [2.12, 5.9, 37.57], [3.76, 6.27, 37.23], [4.94, 6.08, 37.07], [-0.92, 3.43, 36.9], [0.75, 3.37, 36.54], [1.12, 6.67, 36.37], [1.13, 4.17, 35.03], [0.77, 5.87, 34.87], [-0.88, 6.06, 34.52], [-2.12, 11.07, 34.29], [-3.31, 11.11, 34.09], [2.06, 3.39, 33.78], [1.68, 6.67, 33.65], [1.62, 4.17, 32.25], [1.98, 5.88, 32.1], [3.73, 6.11, 31.98], [4.91, 6.16, 31.89], [-0.87, 2.91, 31.77], [0.77, 3.0, 31.17], [1.15, 6.72, 30.91], [-4.99, 6.69, 48.42], [-4.6, 8.18, 47.92], [-3.06, 8.82, 47.96], [-1.85, 8.62, 47.89], [-0.67, 13.51, 47.82], [1.01, 13.41, 47.38], [1.32, 1.7, 47.14], [-5.91, 6.69, 45.79], [0.76, 0.9, 45.66], [-0.91, 1.1, 45.43], [-2.09, 6.08, 45.18], [-3.28, 6.12, 44.95], [-4.94, 5.89, 44.6], [-5.34, 9.2, 44.43], [-5.33, 6.7, 43.1], [-4.93, 8.4, 42.94], [-3.29, 8.77, 42.6], [-2.11, 8.58, 42.44], [-0.92, 13.42, 42.27], [0.75, 13.36, 41.91], [1.12, 1.67, 41.74], [-5.93, 6.67, 40.42], [0.75, 0.87, 40.26], [6.12, 8.43, 39.91], [-2.11, 6.08, 39.73], [-3.29, 6.27, 39.56], [-4.93, 5.9, 39.23], [-5.33, 9.19, 39.07], [-5.33, 6.7, 37.73], [-4.93, 8.4, 37.57], [-3.29, 8.77, 37.23], [-2.11, 8.58, 37.07], [-0.92, 13.42, 36.9], [0.75, 13.36, 36.54], [1.12, 1.67, 36.37], [-5.95, 6.67, 35.07], [0.73, 0.88, 34.89], [-0.94, 1.05, 34.57], [-2.08, 6.02, 34.5], [-3.29, 6.01, 34.51], [-4.87, 5.84, 33.99], [-5.34, 9.18, 33.7], [-5.2, 6.67, 32.49], [-4.72, 8.33, 32.3], [-3.0, 8.33, 32.32], [-1.93, 8.47, 31.77], [-0.91, 13.79, 31.83], [0.64, 13.23, 31.77], [-5.31, 9.12, 30.96], [2.06, 9.19, 48.42], [2.45, 10.68, 47.92], [-3.06, 3.82, 47.96], [-1.85, 3.62, 47.89], [-0.67, 8.51, 47.82], [1.01, 8.42, 47.38], [1.32, 11.7, 47.14], [1.14, 9.19, 45.79], [0.76, 10.89, 45.66], [-0.91, 11.1, 45.43], [4.96, 8.58, 45.18], [3.77, 8.62, 44.95], [2.11, 8.39, 44.6], [1.7, 11.7, 44.43], [1.72, 9.19, 43.1], [2.12, 10.89, 42.94], [-3.29, 3.77, 42.6], [-2.11, 3.58, 42.44], [-0.92, 8.43, 42.27], [0.75, 8.36, 41.91], [1.12, 11.67, 41.74], [1.12, 9.17, 40.42], [0.75, 10.86, 40.26], [-0.93, 10.93, 39.91], [4.94, 8.58, 39.73], [3.76, 8.77, 39.56], [2.12, 8.4, 39.23], [1.72, 11.69, 39.07], [1.72, 9.19, 37.73], [2.12, 10.89, 37.57], [-3.29, 3.77, 37.23], [-2.11, 3.58, 37.07], [-0.92, 8.43, 36.9], [0.75, 8.36, 36.54], [1.12, 11.67, 36.37], [1.1, 9.16, 35.03], [0.72, 10.86, 34.88], [-0.92, 11.07, 34.48], [4.92, 8.54, 34.37], [3.72, 8.57, 34.18], [2.07, 8.36, 33.81], [1.73, 11.67, 33.72], [1.68, 9.2, 32.32], [2.09, 10.89, 32.17], [3.8, 10.9, 31.89], [-2.05, 3.16, 31.84], [-0.88, 8.65, 31.2], [0.81, 8.36, 31.06], [1.1, 11.81, 31.1]], "largest_force_eV_per_A": 0.063}, "run_times": ["structure search with the learned potential PET-MAD and D3 (235 atoms): 1,054 s on 16 vCPUs (AMD EPYC).", "r²SCAN+rVV10 potentials and edges of a bulk crystal in our DFT code, 2 runs (4 to 14 atoms): 5 to 6 s each on 16 vCPUs (AMD EPYC).", "HSE06 band edges of a bulk crystal in our DFT code, 2 runs (4 to 14 atoms): 16 to 26 s each on 16 vCPUs (AMD EPYC, Intel Xeon).", "r²SCAN+rVV10 relaxation of a slab in our DFT code, 3 runs (88 to 235 atoms): 57 to 494 s each on 16 vCPUs (AMD EPYC, Intel Xeon).", "r²SCAN+rVV10 single point of a slab in our DFT code, 3 runs (88 to 235 atoms): 43 to 297 s each on 16 vCPUs (AMD EPYC, Intel Xeon)."]}